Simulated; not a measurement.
{"material": "I-42d CdSnAs₂(110) on P2₁3 FeSi(110)", "family": "junctions of semiconductors and insulators", "design": {"substrate": "FeSi", "film": "CdSnAs2", "fit": 1}, "method": "One abrupt interface between two stoichiometric slabs in vacuum, at 0 K, with the film strained to the substrate. Indices are on the axes of each space group's standard setting. Each crystal was relaxed beforehand in r²SCAN+rVV10 in VASP. The learned potential PET-MAD ranked its faces and endings, and with D3 chose the arrangement, and but for magnetic metals and some other magnets set the film's thinning and inner displacements and each slab's far face, which DFT holds as they are. r²SCAN+rVV10 in our DFT code (PAW, 480 eV, dipole correction) relaxed up to 6 Å on each side of the interface, and the same atoms of each slab alone, for up to three pairs of endings. The values are those of the pair with the highest work of separation less the cost of its two cuts, which is the potential's less what the bare slabs gain in DFT. Band edges are those of the unstrained bulk crystals in HSE06, plus any spin–orbit shift from r²SCAN in VASP, lined up by the atoms' potentials in each slab's middle, and followed to the interface along any field there.", "check_against_measurements": {"summary": "The valence offsets were compared with published measurements on 103 pairs, whatever face was measured, and the conduction offsets on 40, many of them derived from measured gaps. They were 0.91 and 0.93 eV off (root mean square). Half of the valence offsets were within 0.38 eV, but 19 missed by over 1 eV, and the worst by 3.9 eV. Sorted afterwards, those with a face that is said to be made neutral by a partly filled plane, or with a warning of a field, did no better than predicting no change, and those with a gap of over 6 eV were about 1.2 eV off. The work and the dipole are unchecked. About a fifth of the library was added after this comparison: most of its magnets, ordered alloys and semimetals, every crystal of over 24 atoms, and those with Pr, Nd or a noble gas.", "properties": {"valence offset": {"bar": "missed, with a mean error in a change of 0.92 eV, against a bar of 0.35 and 1.76 for predicting no change", "least_change_taken_as_resolved": "0.95 eV"}, "conduction offset": {"bar": "missed, with a mean error in a change of 0.70 eV, against a bar of 0.35 and 1.42 for predicting no change", "least_change_taken_as_resolved": "0.95 eV"}}}, "known_limit": "Our DFT code often warns that a k-mesh, which is shifted off Γ, lacks the crystal's symmetry. For 107 bulk crystals with that warning, the HSE06 gaps were within 0.1 eV of VASP's. Its effect on the slabs is untested.", "warnings": ["FeSi is taken to have no magnetic order, and so has no spin here, whether or not r²SCAN would give it a moment.", "Nothing tests how far the two crystals would react in time, or whether this interface could be grown. Other faces, endings or oxygen contents can give very different values."], "caution": "Some of these results are doubtful; see the notes after them.", "substrate": {"formula": "FeSi", "space_group": "P2_13", "lattice_lengths_A": [4.399, 4.399, 4.399], "face": "(110)", "cells_in_the_ending": 1, "outer_planes_before_relaxing": "Si, FeSi at 0.6 Å, Fe₂ at 1.3 Å, FeSi at 2.1 Å", "on_the_relaxed_bare_face": "each element's outermost atom lies at a depth of 0.0 Å for Si and 0.6 Å for Fe", "hse06_gap_eV": 1.46, "r2scan_rvv10_gap_without_spin_orbit_coupling_eV": 0.33, "spin_orbit_coupling_included": false, "bare_ionisation_energy_eV": 5.96, "bare_electron_affinity_eV": 4.51}, "film": {"formula": "CdSnAs2", "space_group": "I-42d", "lattice_lengths_A": [6.121, 6.121, 11.989], "face": "(110)", "cells_in_the_ending": 1, "outer_planes_before_relaxing": "CdSnAs₂, CdSnAs₂ at 2.2 Å", "on_the_relaxed_bare_face": "each element's outermost atom lies at a depth of 0.0 Å for As, 0.8 Å for Cd and 0.9 Å for Sn", "note": "The lattice lengths are the unstrained crystal's, and the bare levels the strained film's.", "hse06_gap_eV": 0.19, "r2scan_rvv10_gap_without_spin_orbit_coupling_eV": 0.05, "spin_orbit_coupling_included": true, "bare_ionisation_energy_eV": 5.17, "bare_electron_affinity_eV": 4.98}, "fit": "1 cell of CdSnAs₂(110) on 2 of FeSi(110), with [1-11] along [1-11], in 54.7 Å² and 172 atoms; the film is strained by +3.8% and +1.6% in the plane and −2.2% along its normal", "values": {"valence_offset_eV": -0.01, "conduction_offset_eV": -1.27, "work_of_separation_J_per_m2": 2.15, "shortest_distance_across_A": 2.37, "interface_dipole_eV": -0.81, "alignment": "between types I and II, as the two valence edges are nearly level"}, "standard_errors": {"valence_offset_eV": 0.2, "conduction_offset_eV": 0.2, "interface_dipole_eV": 0.2}, "definitions": {"valence_offset_eV": "The film's valence edge less the substrate's.", "conduction_offset_eV": "The film's conduction edge less the substrate's.", "work_of_separation_J_per_m2": "The energy to part the interface into two relaxed slabs, with the film still strained.", "shortest_distance_across_A": "The shortest distance between an atom of the substrate and one of the film.", "interface_dipole_eV": "How far joining raises the film's levels against the substrate's, from where a common vacuum level puts them.", "standard_errors": "Rough allowances for tied endings, a field in a slab, charge in r²SCAN's bands or a semimetal's gap on the k-mesh. They aren't statistical, and leave out the method's own error."}, "search": ["the learned potential PET-MAD, with D3's dispersion, relaxed 32 placings, and has a work of separation of 2.17 J/m² for this one", "FeSi ends, before relaxing and in one cell of its face, in Si, FeSi at 0.6 Å, Fe₂ at 1.3 Å, FeSi at 2.1 Å", "CdSnAs₂ ends, before relaxing and in one cell of its face, in CdSnAs₂, CdSnAs₂ at 2.2 Å"], "other_endings": [], "bonding": "shortest distance across 2.37 Å (As–Fe, the film's atom first); contacts within 1.17 times their covalent radii and 0.7 Å of both atoms' shortest: As–Fe 7.3 per nm² at 2.37–2.46 Å, Sn–Fe 5.5 per nm² at 2.56–2.96 Å, As–Si 3.7 per nm² at 2.57–2.65 Å, Cd–Fe 5.5 per nm² at 2.69–2.96 Å, Sn–Si 3.7 per nm² at 2.81–2.90 Å, Cd–Si 5.5 per nm² at 2.86–2.98 Å", "structure": {"cell_A": [[4.399, 6.221, 0.0], [-4.399, 6.221, 0.0], [0.0, 0.0, 60.48]], "symbols": "Si Fe Si Fe Fe Fe Si Si Si Fe Si Fe Fe Fe Si Si Si Fe Si Fe Fe Fe Si Si Si Fe Si Fe Fe Fe Si Si Si Fe Si Fe Fe Fe Si Si Si Fe Si Fe Fe Fe Si Si Si Fe Si Fe Fe Fe Si Si Si Fe Si Fe Fe Fe Si Si Si Fe Si Fe Fe Fe Si Si Si Fe Si Fe Fe Fe Si Si Si Fe Si Fe Fe Fe Si Si Si Fe Si Fe Fe Fe Si Si Si Fe Si Fe Fe Fe Si Si Si Fe Si Fe Fe Fe Si Si Si Fe Si Fe Fe Fe Si Si Si Fe Si Fe Fe Fe Si Si As Cd Sn As As Cd Sn As As Cd Sn As As Cd Sn As As Cd Sn As As Cd Sn As As Cd Sn As As Cd Sn As As Cd Sn As As Cd Sn As As Cd Sn As", "substrate_atoms": 128, "positions_from_the_learned_potential_A": [[-1.74, 6.09, 6.72], [0.47, 5.55, 7.29], [1.75, 3.68, 7.31], [-0.47, 9.41, 7.94], [-2.67, 7.75, 8.1], [2.7, 5.34, 8.85], [-0.42, 7.24, 8.63], [0.41, 4.69, 9.38], [-1.79, 9.3, 9.75], [0.48, 2.4, 10.32], [-2.6, 6.81, 10.33], [-0.49, 6.23, 11.04], [1.71, 4.66, 11.2], [-1.71, 8.47, 11.88], [-0.4, 10.31, 11.88], [0.4, 1.56, 12.44], [-1.8, 6.22, 12.86], [0.5, 5.52, 13.43], [1.8, 3.68, 13.43], [-0.5, 9.33, 14.13], [-2.7, 7.78, 14.28], [2.7, 5.37, 14.99], [-0.4, 7.21, 14.99], [0.4, 4.67, 15.55], [-1.8, 9.33, 15.97], [0.5, 2.41, 16.54], [-2.6, 6.79, 16.54], [-0.5, 6.22, 17.24], [1.7, 4.67, 17.39], [-1.7, 8.48, 18.1], [-0.4, 10.32, 18.1], [0.4, 1.56, 18.66], [-1.8, 6.22, 19.08], [0.5, 5.52, 19.65], [1.8, 3.68, 19.65], [-0.5, 9.33, 20.35], [-2.7, 7.78, 20.5], [2.7, 5.37, 21.21], [-0.4, 7.21, 21.21], [0.4, 4.67, 21.77], [-1.8, 9.33, 22.19], [0.5, 2.41, 22.76], [-2.6, 6.79, 22.76], [-0.5, 6.22, 23.46], [1.7, 4.67, 23.61], [-1.7, 8.48, 24.32], [-0.4, 10.32, 24.32], [0.4, 1.56, 24.88], [-1.8, 6.22, 25.3], [0.49, 5.52, 25.87], [1.79, 3.68, 25.86], [-0.49, 9.34, 26.55], [-2.7, 7.77, 26.72], [2.68, 5.36, 27.41], [-0.41, 7.2, 27.41], [0.41, 4.69, 28.01], [-1.8, 9.32, 28.37], [0.49, 2.42, 28.93], [-2.62, 6.77, 29.0], [3.91, 6.25, 29.65], [1.76, 4.61, 29.84], [-1.72, 8.5, 30.51], [-0.39, 10.34, 30.44], [0.42, 1.6, 31.01], [2.65, 6.09, 6.72], [0.47, 11.78, 7.29], [1.75, 9.9, 7.31], [-0.47, 3.19, 7.94], [1.73, 7.75, 8.1], [-1.7, 5.34, 8.85], [-0.42, 1.02, 8.63], [0.41, 10.91, 9.38], [-1.79, 3.08, 9.75], [0.48, 8.62, 10.32], [1.8, 6.81, 10.33], [3.91, 6.23, 11.04], [-2.69, 4.66, 11.2], [2.69, 8.47, 11.88], [-0.4, 4.09, 11.88], [0.4, 7.78, 12.44], [2.6, 6.22, 12.86], [-3.9, 5.52, 13.43], [-2.6, 3.68, 13.43], [-0.5, 3.11, 14.13], [1.7, 7.78, 14.28], [-1.7, 5.37, 14.99], [-0.4, 0.99, 14.99], [0.4, 10.89, 15.55], [-1.8, 3.11, 15.97], [0.5, 8.63, 16.54], [1.8, 6.79, 16.54], [3.9, 6.22, 17.24], [-2.7, 4.67, 17.39], [2.7, 8.48, 18.1], [-0.4, 4.1, 18.1], [0.4, 7.78, 18.66], [2.6, 6.22, 19.08], [-3.9, 5.52, 19.65], [-2.6, 3.68, 19.65], [-0.5, 3.11, 20.35], [1.7, 7.78, 20.5], [-1.7, 5.37, 21.21], [-0.4, 0.99, 21.21], [0.4, 10.89, 21.77], [-1.8, 3.11, 22.19], [0.5, 8.63, 22.76], [1.8, 6.79, 22.76], [3.9, 6.22, 23.46], [-2.7, 4.67, 23.61], [2.7, 8.48, 24.32], [-0.4, 4.1, 24.32], [0.4, 7.78, 24.88], [2.6, 6.22, 25.3], [-3.9, 5.52, 25.86], [-2.6, 3.68, 25.86], [-0.49, 3.12, 26.56], [1.7, 7.77, 26.72], [-1.71, 5.36, 27.42], [-0.41, 0.98, 27.41], [0.4, 10.91, 27.98], [-1.8, 3.11, 28.38], [0.49, 8.64, 28.91], [1.78, 6.77, 29.03], [-0.5, 6.23, 29.73], [-2.69, 4.61, 29.82], [2.68, 8.52, 30.52], [-0.33, 4.08, 30.48], [0.46, 7.88, 31.0], [0.87, 3.89, 53.76], [-1.31, 5.12, 52.95], [2.88, 5.15, 52.92], [0.72, 10.11, 53.52], [3.02, 7.19, 51.31], [0.81, 2.54, 51.45], [0.79, 8.65, 51.33], [-1.42, 7.17, 51.29], [0.79, 10.24, 49.2], [2.98, 5.55, 49.17], [-1.44, 5.57, 49.19], [0.75, 4.04, 49.21], [-1.45, 7.18, 47.1], [0.77, 8.68, 47.07], [0.76, 2.46, 47.09], [2.98, 7.15, 47.07], [0.78, 4.04, 44.98], [-1.43, 5.58, 44.98], [2.96, 5.57, 44.96], [0.75, 10.29, 44.95], [2.95, 7.18, 42.87], [0.77, 2.46, 42.84], [0.76, 8.68, 42.85], [-1.42, 7.15, 42.83], [0.78, 10.26, 40.74], [2.97, 5.58, 40.74], [-1.44, 5.57, 40.72], [0.75, 4.07, 40.71], [-1.45, 7.18, 38.63], [0.77, 8.68, 38.6], [0.76, 2.46, 38.62], [2.98, 7.15, 38.6], [0.79, 4.08, 36.53], [-1.44, 5.5, 36.59], [2.99, 5.56, 36.51], [0.75, 10.26, 36.45], [2.98, 7.19, 34.44], [0.86, 2.41, 34.52], [0.75, 8.67, 34.35], [-1.36, 7.11, 34.5], [-2.64, 3.76, 32.13], [2.68, 6.22, 32.06], [-1.68, 6.35, 32.02], [1.58, 3.69, 32.1]], "relaxed_positions_A": [[-1.74, 6.09, 6.72], [0.47, 5.55, 7.29], [1.75, 3.68, 7.31], [-0.47, 9.41, 7.94], [-2.67, 7.75, 8.1], [2.7, 5.34, 8.85], [-0.42, 7.24, 8.63], [0.41, 4.69, 9.38], [-1.79, 9.3, 9.75], [0.48, 2.4, 10.32], [-2.6, 6.81, 10.33], [-0.49, 6.23, 11.04], [1.71, 4.66, 11.2], [-1.71, 8.47, 11.88], [-0.4, 10.31, 11.88], [0.4, 1.56, 12.44], [-1.8, 6.22, 12.86], [0.5, 5.52, 13.43], [1.8, 3.68, 13.43], [-0.5, 9.33, 14.13], [-2.7, 7.78, 14.28], [2.7, 5.37, 14.99], [-0.4, 7.21, 14.99], [0.4, 4.67, 15.55], [-1.8, 9.33, 15.97], [0.5, 2.41, 16.54], [-2.6, 6.79, 16.54], [-0.5, 6.22, 17.24], [1.7, 4.67, 17.39], [-1.7, 8.48, 18.1], [-0.4, 10.32, 18.1], [0.4, 1.56, 18.66], [-1.8, 6.22, 19.08], [0.5, 5.52, 19.65], [1.8, 3.68, 19.65], [-0.5, 9.33, 20.35], [-2.7, 7.78, 20.5], [2.7, 5.37, 21.21], [-0.4, 7.21, 21.21], [0.4, 4.67, 21.77], [-1.8, 9.33, 22.19], [0.5, 2.41, 22.76], [-2.6, 6.79, 22.76], [-0.5, 6.22, 23.46], [1.7, 4.67, 23.61], [-1.7, 8.48, 24.32], [-0.4, 10.32, 24.32], [0.4, 1.56, 24.88], [-1.8, 6.22, 25.3], [0.49, 5.52, 25.87], [1.8, 3.68, 25.87], [-0.49, 9.33, 26.56], [-2.69, 7.77, 26.72], [2.68, 5.36, 27.42], [-0.41, 7.19, 27.42], [0.41, 4.69, 28.0], [-1.8, 9.32, 28.37], [0.5, 2.42, 28.94], [-2.62, 6.75, 29.01], [3.92, 6.24, 29.69], [1.73, 4.61, 29.82], [-1.72, 8.51, 30.52], [-0.41, 10.34, 30.48], [0.43, 1.62, 31.04], [2.65, 6.09, 6.72], [0.47, 11.78, 7.29], [1.75, 9.9, 7.31], [-0.47, 3.19, 7.94], [1.73, 7.75, 8.1], [-1.7, 5.34, 8.85], [-0.42, 1.02, 8.63], [0.41, 10.91, 9.38], [-1.79, 3.08, 9.75], [0.48, 8.62, 10.32], [1.8, 6.81, 10.33], [3.91, 6.23, 11.04], [-2.69, 4.66, 11.2], [2.69, 8.47, 11.88], [-0.4, 4.09, 11.88], [0.4, 7.78, 12.44], [2.6, 6.22, 12.86], [-3.9, 5.52, 13.43], [-2.6, 3.68, 13.43], [-0.5, 3.11, 14.13], [1.7, 7.78, 14.28], [-1.7, 5.37, 14.99], [-0.4, 0.99, 14.99], [0.4, 10.89, 15.55], [-1.8, 3.11, 15.97], [0.5, 8.63, 16.54], [1.8, 6.79, 16.54], [3.9, 6.22, 17.24], [-2.7, 4.67, 17.39], [2.7, 8.48, 18.1], [-0.4, 4.1, 18.1], [0.4, 7.78, 18.66], [2.6, 6.22, 19.08], [-3.9, 5.52, 19.65], [-2.6, 3.68, 19.65], [-0.5, 3.11, 20.35], [1.7, 7.78, 20.5], [-1.7, 5.37, 21.21], [-0.4, 0.99, 21.21], [0.4, 10.89, 21.77], [-1.8, 3.11, 22.19], [0.5, 8.63, 22.76], [1.8, 6.79, 22.76], [3.9, 6.22, 23.46], [-2.7, 4.67, 23.61], [2.7, 8.48, 24.32], [-0.4, 4.1, 24.32], [0.4, 7.78, 24.88], [2.6, 6.22, 25.3], [-3.9, 5.52, 25.87], [-2.6, 3.67, 25.87], [-0.49, 3.11, 26.57], [1.7, 7.77, 26.72], [-1.71, 5.36, 27.43], [-0.4, 0.97, 27.43], [0.4, 10.91, 28.0], [-1.8, 3.1, 28.38], [0.48, 8.63, 28.93], [1.8, 6.76, 29.04], [-0.5, 6.23, 29.74], [-2.7, 4.59, 29.84], [2.69, 8.52, 30.53], [-0.33, 4.08, 30.48], [0.46, 7.87, 31.02], [0.9, 3.99, 53.79], [-1.28, 5.23, 52.98], [2.91, 5.26, 52.95], [0.75, 10.22, 53.55], [3.05, 7.3, 51.34], [0.85, 2.64, 51.48], [0.82, 8.76, 51.36], [-1.39, 7.27, 51.32], [0.82, 10.35, 49.23], [3.01, 5.65, 49.2], [-1.41, 5.68, 49.22], [0.78, 4.15, 49.24], [-1.42, 7.29, 47.13], [0.81, 8.79, 47.1], [0.79, 2.57, 47.12], [3.01, 7.26, 47.1], [0.81, 4.15, 45.01], [-1.39, 5.68, 45.01], [2.99, 5.68, 44.99], [0.78, 10.39, 44.98], [2.98, 7.29, 42.9], [0.81, 2.57, 42.87], [0.79, 8.79, 42.88], [-1.39, 7.26, 42.86], [0.81, 10.37, 40.77], [3.0, 5.68, 40.77], [-1.41, 5.68, 40.75], [0.78, 4.17, 40.74], [-1.42, 7.29, 38.66], [0.81, 8.79, 38.63], [0.79, 2.57, 38.65], [3.01, 7.26, 38.63], [0.8, 4.18, 36.56], [-1.43, 5.62, 36.6], [2.99, 5.68, 36.53], [0.75, 10.39, 36.51], [2.98, 7.31, 34.48], [0.88, 2.51, 34.53], [0.75, 8.79, 34.41], [-1.34, 7.19, 34.47], [-2.63, 3.75, 32.15], [2.69, 6.26, 32.08], [-1.68, 6.34, 32.0], [1.61, 3.73, 32.12]], "largest_force_eV_per_A": 0.049}, "notes_on_the_results": {"warnings": ["Alone, the slab of FeSi has states deep in its gap, as a face that isn't fully reconstructed does. Its bare levels, the dipole and the work may therefore be far from a real surface's, and so may the line-up where the crystals hardly bond.", "r²SCAN inverts CdSnAs₂'s bands, at least with spin–orbit coupling, so its shifts are those of its p and s levels at Γ, which were told apart once beforehand. Its edges are less sure for that.", "In r²SCAN's narrower gaps the two crystals' bands overlap, so charge that passes between them may make the offsets too small."]}, "run_times": ["structure search with the learned potential PET-MAD and D3 (172 atoms): 421 s on 16 vCPUs (AMD EPYC).", "r²SCAN+rVV10 potentials and edges of a bulk crystal in our DFT code, 2 runs (8 atoms): 6 to 7 s each on 16 vCPUs (AMD EPYC).", "HSE06 band edges of a bulk crystal in our DFT code, 2 runs (8 atoms): 10 to 13 s each on 16 vCPUs (AMD EPYC).", "r²SCAN+rVV10 relaxation of a slab in our DFT code, 3 runs (44 to 172 atoms): 54 to 711 s each on 16 vCPUs (Intel Xeon).", "r²SCAN+rVV10 single point of a slab in our DFT code, 3 runs (44 to 172 atoms): 53 to 946 s each on 16 vCPUs (AMD EPYC, Intel Xeon)."]}